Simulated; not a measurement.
{"property": "how strain changes a point defect's energies", "host": "3C-SiC", "formula": "SiC", "defect": "N on a site of C paired with an interstitial H", "symbol": "N_C–H_i", "method": "Plane-wave PAW DFT, in a supercell of 256 sites with one k-point away from Γ, Gaussian smearing of 0.01 eV and no symmetry, at 0 K and without vibrations, dispersion or spin–orbit coupling. Each charge starts from its own lowest site, structure and spin, which a search of many sites, rebonded shapes and random moves had found in r²SCAN and HSE06, without strain and with an older build. HSE06 relaxed the atoms to 0.005 eV/Å without strain, and to 0.01 at each strain of the series. DD-r²SCAN and r²SCAN each moved the atoms again, without strain. Each method has its own lattice and elastic constants, and its cutoff's middle is 510 eV in HSE06, 570 eV in DD-r²SCAN and 570 eV in r²SCAN. DD-r²SCAN is a dielectric-dependent global hybrid on r²SCAN, whose 15.3% of exact exchange is the inverse of r²SCAN's optical permittivity. G₀W₀ gives only the slope of the host's gap, on r²SCAN's orbitals and lattice and among 6×6×6 k-points. Each relaxed cell was searched for lower electronic states. A strained one starts from the unstrained structure and magnetic order, so another form may come lower under strain. Dipoles come from the stress less the perfect supercell's, averaged over the defect's own symmetry. Charged formation energies have Kumagai and Oba's correction, with r²SCAN's static permittivity and its slope in the strain. Their dipoles take the band edge's own slope, in place of the program's estimated offset.", "known_error": "Against measurements, and as a share of their mean size, HSE06 missed the volumes of 12 dopants in Si, Ge, GaAs and diamond by 20% on average, the pressure shifts of 16 levels in Si, Ge, GaAs and InP by 19%, and the traceless dipoles of 6 defects in Si and diamond by 26%, with every clear sign right. Most of those levels' shifts are largely the band's own. No other host was checked, and so no oxide or nitride.", "definitions": "Strain and stress are positive in tension. The conventional cell's a lies along x and its b in the plane of x and y, and tensors are listed as xx, yy, zz, yz, xz and xy. The elastic dipole is minus the formation energy's slope in the strain, with the atoms' chemical potentials fixed. The relaxation volume is that energy's slope in the pressure, where 1 Å³ is 6.24 meV/GPa. It's the crystal's change of volume at a fixed number of sites. An atom's listed neighbours are only its nearest, and may leave out bonds that are over about a tenth longer. A charged defect's values depend on where its electrons go, and have the Fermi level tied to the valence band's top unless they name the conduction band. Where a strain splits either edge, dipoles and slopes take its mean, while the series takes the highest valence state and the lowest conduction one. Under biaxial strain the crystal is a film on the named plane with a free face, and under uniaxial stress a bar along the named direction with free sides, both by linear elasticity. Slopes are for the printed orientation under each equivalent plane or direction. The series takes at each sign the one that lowers the energy most, as if the defect could turn. Each charge is oriented and turned by itself, so the difference of two charges' printed slopes needn't be a level's.", "notes": ["At the charge +2: In the search this pair lay above its separated parts at every Fermi level, so it isn't bound, and would last only while they can't move."], "host_crystal": {"space_group": "F-43m", "a_b_c_Å": {"HSE06": [4.349, 4.349, 4.349], "DD-r²SCAN": [4.344, 4.344, 4.344], "r²SCAN": [4.357, 4.357, 4.357]}, "volume_per_atom_Å3": {"HSE06": 10.28, "DD-r²SCAN": 10.25, "r²SCAN": 10.34}, "bulk_modulus_GPa": {"HSE06": 232, "DD-r²SCAN": 235, "r²SCAN": 226}, "elastic_constants_in_HSE06_GPa": {"C11": 416, "C12": 140, "C44": 259}, "band_gap_eV": {"HSE06": 2.22, "DD-r²SCAN": 2.6, "r²SCAN": 1.72}, "gap_under_pressure_meV_per_GPa": {"HSE06": -2.6, "DD-r²SCAN": -1.9, "r²SCAN": -2.8, "G₀W₀": -0.7}, "dipole_to_add_per_unit_charge_for_the_conduction_band_in_HSE06_eV": [-0.6, -0.6, -0.6, 0.0, 0.0, 0.0]}, "states": [{"charge": 2, "net_spin_μB": 0, "structure_in_HSE06": {"point_group_within_0.04_Å": "m", "in_words": "One N has 4 Si at 1.88 to 1.92 Å, and lies on a site of C, which in the perfect crystal has 4 neighbours at a mean 1.88 Å. One H lies between the sites, with 1 C at 1.11 Å.", "nearest_atoms_Å": ["N -0.47 -0.84 -0.84", "H 0.47 0.84 0.84", "C -0.45 1.28 1.28", "Si -1.61 0.22 0.22", "Si -1.57 -1.95 -1.95", "Si 0.63 0.26 -1.95", "Si 0.63 -1.95 0.26"]}, "Bader_charges_and_volumes_in_HSE06": "N -2.37 e and 14.5 Å³; H +0.10 e and 2.4 Å³; the perfect host's C -2.86 e and 16.3 Å³; the perfect host's Si +2.86 e and 4.3 Å³", "elastic_dipole_eV": {"HSE06": [-2.3, 0.0, 0.0, -2.1, 1.8, 1.8], "DD-r²SCAN": [-2.4, 0.0, 0.0, -2.2, 1.7, 1.7], "r²SCAN": [-1.7, 0.5, 0.5, -2.1, 1.7, 1.7]}, "relaxation_volume_Å3": {"HSE06": -0.5, "DD-r²SCAN": -0.5, "r²SCAN": -0.2}, "relaxation_volume_with_the_Fermi_level_at_the_conduction_band_Å3": {"HSE06": -1.4, "DD-r²SCAN": -1.1, "r²SCAN": -1.1}, "slopes_of_the_formation_energy": {"meV_per_%_of_biaxial_strain": {"(0 0 1), (0 1 0)": {"HSE06": 23, "DD-r²SCAN": 24, "r²SCAN": 16}, "(1 0 0)": {"HSE06": -15, "DD-r²SCAN": -15, "r²SCAN": -22}}, "meV_per_%_of_strain_under_uniaxial_stress": {"[1 1 0], [1 0 1]": {"HSE06": -4, "DD-r²SCAN": -4, "r²SCAN": -8}, "[1 -1 0], [1 0 -1]": {"HSE06": 29, "DD-r²SCAN": 29, "r²SCAN": 24}, "[0 1 1]": {"HSE06": 12, "DD-r²SCAN": 12, "r²SCAN": 8}, "[0 1 -1]": {"HSE06": -28, "DD-r²SCAN": -28, "r²SCAN": -32}}}}, {"charge": 0, "net_spin_μB": 0, "structure_in_HSE06": {"point_group_within_0.04_Å": "mm2", "in_words": "One N has 4 Si at 1.85 to 1.93 Å and 1 H at 2.15 Å, and lies on a site of C, which in the perfect crystal has 4 neighbours at a mean 1.88 Å. One H lies between the sites, with 2 Si at 1.70 Å and 2 Si at 1.94 Å.", "nearest_atoms_Å": ["N 1.07 0.00 0.00", "H -1.07 0.00 0.00", "Si -0.19 -1.03 -1.03", "Si -0.19 1.03 1.03", "Si 2.09 1.09 -1.09", "Si 2.09 -1.09 1.09", "Si -2.27 -1.08 1.08", "Si -2.27 1.08 -1.08"]}, "Bader_charges_and_volumes_in_HSE06": "N -2.36 e and 14.0 Å³; H -0.75 e and 4.4 Å³", "elastic_dipole_eV": {"HSE06": [-0.3, -0.9, -0.9, -1.5, 0.0, 0.0], "DD-r²SCAN": [-0.4, -1.0, -1.0, -1.6, 0.0, 0.0], "r²SCAN": [-0.1, -0.8, -0.8, -1.5, 0.0, 0.0]}, "relaxation_volume_Å3": {"HSE06": -0.5, "DD-r²SCAN": -0.5, "r²SCAN": -0.4}, "slopes_of_the_formation_energy": {"meV_per_%_of_biaxial_strain": {"(0 0 1), (0 1 0)": {"HSE06": 6, "DD-r²SCAN": 7, "r²SCAN": 4}, "(1 0 0)": {"HSE06": 16, "DD-r²SCAN": 17, "r²SCAN": 15}}, "meV_per_%_of_strain_under_uniaxial_stress": {"[1 1 0], [1 -1 0], [1 0 -1], [1 0 1]": {"HSE06": 3, "DD-r²SCAN": 4, "r²SCAN": 2}, "[0 1 1]": {"HSE06": 23, "DD-r²SCAN": 24, "r²SCAN": 22}, "[0 1 -1]": {"HSE06": -6, "DD-r²SCAN": -5, "r²SCAN": -6}}}}], "levels": [{"transition": "(+2/0)", "above_the_valence_band_eV": {"HSE06": 1.19, "DD-r²SCAN": 1.3, "r²SCAN": 0.76}, "growth_of_its_distance_from_the_valence_band_meV_per_GPa": {"HSE06": 0, "DD-r²SCAN": 0, "r²SCAN": -1}, "growth_of_its_distance_from_the_conduction_band_meV_per_GPa": {"HSE06": -3, "DD-r²SCAN": -2, "r²SCAN": -2}}], "agreement_of_the_methods": "Each of the defect's volumes and slopes has 3 methods. Of the 8 that aren't close to zero, they agree on every sign, and their range is a median 19% of the largest size.", "series_in_HSE06": {"hydrostatic_pressure": {"volume_change_%": [-1.5, 0.0, 1.5], "pressure_GPa": [3.59, 0.0, -3.37], "band_gap_eV": [2.214, 2.224, 2.232], "charge_+2": {"change_in_formation_energy_meV": [-12, 0, 10], "the_same_at_the_conduction_band_meV": [-31, 0, 27], "mean_distance_from_N_to_its_4_nearest_Si_Å": [1.897, 1.907, 1.917], "mean_distance_from_H_to_its_1_nearest_C_Å": [1.112, 1.112, 1.112]}, "charge_0": {"change_in_formation_energy_meV": [-11, 0, 10], "mean_distance_from_N_to_its_4_nearest_Si_Å": [1.88, 1.889, 1.899], "mean_distance_from_H_to_its_2_nearest_Si_Å": [1.699, 1.703, 1.707]}, "(+2/0)_above_the_valence_band_eV": [1.191, 1.191, 1.191]}, "biaxial_strain_on_(0 0 1)_unless_another_is_named": {"strain_%": [-2.0, -1.0, 0.0, 1.0, 2.0], "stress_GPa": [-9.89, -4.78, 0.0, 4.47, 8.65], "volume_change_per_unit_strain": 1.33, "band_gap_eV": [2.02, 2.123, 2.224, 2.052, 1.89], "rise_of_the_valence_top_beyond_its_mean_slope_meV": [89, 42, 0, 77, 153], "what_spin–orbit_coupling_would_add_to_that_rise_meV": [0, 0, 0, -4, -4], "charge_+2": {"plane": ["(0 0 1)", "(0 0 1)", null, "(1 0 0)", "(1 0 0)"], "change_in_formation_energy_meV": [113, 56, 0, 134, 255], "the_same_at_the_conduction_band_meV": [-294, -146, 0, -209, -413], "mean_distance_from_N_to_its_4_nearest_Si_Å": [1.889, 1.898, 1.907, 1.915, 1.923], "mean_distance_from_H_to_its_1_nearest_C_Å": [1.111, 1.111, 1.112, 1.111, 1.109]}, "charge_0": {"plane": ["(1 0 0)", "(1 0 0)", null, "(0 0 1)", "(0 0 1)"], "change_in_formation_energy_meV": [-30, -16, 0, 7, 15], "mean_distance_from_N_to_its_4_nearest_Si_Å": [1.874, 1.882, 1.889, 1.898, 1.907], "mean_distance_from_H_to_its_2_nearest_Si_Å": [1.678, 1.691, 1.703, 1.702, 1.7]}, "(+2/0)_above_the_valence_band_eV": [1.119, 1.155, 1.191, 1.127, 1.071]}, "uniaxial_stress_along_[1 1 0]_unless_another_is_named": {"strain_%": [-1.0, 0.0, 1.0], "stress_GPa": [-5.02, 0.0, 4.76], "volume_change_per_unit_strain": 0.7, "band_gap_eV": [2.122, 2.224, 2.128], "rise_of_the_valence_top_beyond_its_mean_slope_meV": [70, 0, 40], "what_spin–orbit_coupling_would_add_to_that_rise_meV": [-5, 0, -4], "charge_+2": {"direction": ["[1 -1 0]", null, "[0 1 -1]"], "change_in_formation_energy_meV": [109, 0, 50], "the_same_at_the_conduction_band_meV": [-95, 0, -141], "mean_distance_from_N_to_its_4_nearest_Si_Å": [1.903, 1.907, 1.912], "mean_distance_from_H_to_its_1_nearest_C_Å": [1.111, 1.112, 1.11]}, "charge_0": {"direction": ["[0 1 1]", null, "[0 1 -1]"], "change_in_formation_energy_meV": [-24, 0, -7], "mean_distance_from_N_to_its_4_nearest_Si_Å": [1.885, 1.889, 1.893], "mean_distance_from_H_to_its_2_nearest_Si_Å": [1.688, 1.703, 1.701]}, "(+2/0)_above_the_valence_band_eV": [1.125, 1.191, 1.162]}}, "run_times": ["HSE06 relaxation and search for lower states of the perfect supercell, in the DFT code (256 atoms): 37 s on one H200.", "HSE06 relaxation and search for lower states, in the DFT code, 2 runs (257 atoms): 40 to 43 s each on one H100.", "HSE06 relaxations and searches for lower states under strain of the perfect supercell, in the DFT code, 6 runs (256 atoms): 50 to 97 s each on one H200.", "HSE06 relaxations and searches for lower states under strain, in the DFT code, 2 runs (257 atoms): 224 to 263 s each on one H100.", "DD-r²SCAN relaxation and search for lower states of the perfect supercell, in the DFT code (256 atoms): 44 s on one H200.", "DD-r²SCAN relaxation and search for lower states, in the DFT code, 2 runs (257 atoms): 42 to 46 s each on one H100.", "r²SCAN relaxation and search for lower states of the perfect supercell, in the DFT code (256 atoms): 160 s on 8 vCPUs (AMD EPYC).", "r²SCAN relaxation and search for lower states, in the DFT code, 2 runs (257 atoms): 629 to 676 s each on 8 vCPUs (Intel Xeon)."]}